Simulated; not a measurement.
{"series": "Pairs of F on a site of O with a defect on a site of Mg in rock-salt MgO, at the charge +2", "what_changes": "the partner", "about": "These values are gathered from the members' own records, and the series may have further members that aren't given here. A pair of members is compared in the methods that have both. The methods disagree on it if two put it in opposite orders, each by more than any stated margin, and it's otherwise too close to tell if one is within that margin. Signs are counted likewise. A percentage is null where the mean size is within the margin. Agreement between methods doesn't show that they're right.", "quantities": [{"quantity": "the relaxation volume with the Fermi level tied to the conduction band's edge, in Å³", "methods_and_checks": ["Plane-wave PAW DFT, from supercells' stresses, with each method on its own lattice. Against measurements, and as a share of their mean size, HSE06 missed the volumes of 12 dopants in Si, Ge, GaAs and diamond by 20% on average, the pressure shifts of 16 levels in Si, Ge, GaAs and InP by 19%, and the traceless dipoles of 6 defects in Si and diamond by 26%, with every clear sign right. Most of those levels' shifts are largely the band's own. No other host was checked, and so no oxide or nitride."], "members": [{"member": "Al on a site of Mg", "note": "In the search this pair lay above its separated parts at every Fermi level, so it isn't bound, and would last only while they can't move.", "HSE06": 21.8, "DD-r²SCAN": 21.4, "r²SCAN": 21.0}, {"member": "B on a site of Mg", "HSE06": 26.2, "DD-r²SCAN": 25.4, "r²SCAN": 25.0}, {"member": "Ga on a site of Mg", "note": "In the search this pair lay above its separated parts at every Fermi level, so it isn't bound, and would last only while they can't move.", "HSE06": 24.5, "DD-r²SCAN": 23.9, "r²SCAN": 23.6}, {"member": "Sc on a site of Mg", "note": "In the search this pair lay above its separated parts at every Fermi level, so it isn't bound, and would last only while they can't move.", "HSE06": 29.1, "DD-r²SCAN": 28.9, "r²SCAN": 28.2}, {"member": "Ti on a site of Mg", "note": "In the search this pair lay above its separated parts at every Fermi level, so it isn't bound, and would last only while they can't move.", "HSE06": 26.7, "DD-r²SCAN": 26.7, "r²SCAN": 25.9}], "agreement": {"margin": 0.7, "all methods": {"on_each_member's_sign": {"agree": 5, "disagree": 0}, "on_each_pair's_order": {"agree": 9, "disagree": 0, "too_close_to_tell": 1}}, "DD-r²SCAN against HSE06": {"on_each_member's_sign": {"agree": 5, "disagree": 0}, "on_each_pair's_order": {"agree": 9, "disagree": 0, "too_close_to_tell": 1}, "mean_difference": -0.4, "mean_absolute_difference_as_percent_of_the_mean_size": 1.6, "mean_absolute_difference_in_changes_between_members_as_percent_of_their_mean_size": 11.9}, "r²SCAN against HSE06": {"on_each_member's_sign": {"agree": 5, "disagree": 0}, "on_each_pair's_order": {"agree": 9, "disagree": 0, "too_close_to_tell": 1}, "mean_difference": -0.92, "mean_absolute_difference_as_percent_of_the_mean_size": 3.6, "mean_absolute_difference_in_changes_between_members_as_percent_of_their_mean_size": 5.4}}}]}